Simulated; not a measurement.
{"subject": "Diffusion of H as an interstitial along the (111) twin boundary of NiSi (MnP type)", "series": ["Interstitials diffusing along the (111) twin boundary of NiSi (MnP type), in which the moving element changes", "Diffusion of H as an interstitial along grain boundaries of NiSi (MnP type), in which the boundary changes"], "method": "Plane-wave PAW r²SCAN, at a cutoff of 510 eV, with no spin–orbit coupling, zero-point energy, tunnelling or entropy. The periodic cell has 240 sites and one defect, 10.1 Å from its images. Its size is fixed, as are the atoms at its second boundary, 12.7 Å away. The perfect crystal's cell has 96 sites, and meshes that are about as dense. A learned potential proposed the defect's forms and the hops between them, some of several atoms at once, within about 4.5 Å of the boundary. An optimiser of ours then relaxed on r²SCAN's forces the forms that might be lowest, and the forms and saddles of the lowest routes, aiming at 0.03 eV/Å, on 4 k-points and with a Gaussian smearing of 0.25 eV. Those runs had no spin. For some lesser hop it found only a path that stays under the route's top, and no saddle. Hops in which atoms pass from site to site in a ring round the cell, or that take an antisite about half its width from the rest of the defect, were left out. Each relaxed hop was traced from end to end, in steps that move no atom by more than about 0.7 Å, so a short one may have no points but its ends and its top. No frequencies were calculated. Each energy is a single point on 21 k-points, with a search for lower electronic states, extrapolated from a smearing of 0.15 eV. There the program solves a few k-points and interpolates to the rest, and the search's trials take a coarser mesh. The other methods are such single points on r²SCAN's deciding structures, on 21 k-points, scaled to their own volume of NiSi: PBEsol (480 eV, lengths × 0.9978) and RPBE (480 eV, lengths × 1.0162). Lengths, charges and moments are r²SCAN's. A route is a chain of hops that carries H on without end, at least partly along the named direction, and its migration barrier is its highest point over that defect's lowest form. Each migration barrier counts from the lowest state in its own cell, so where the boundary binds the mover it can have a higher one than the crystal and still carry more.", "known_errors": "In random cases without a gap, a second search, twice as hard and on another potential, changed the easiest direction's value by 0.03 eV on average (2% of the mean value), and by over 0.1 eV in 4 of 32, and the other direction's by 0.02 eV on average (1% of the mean value), and by over 0.1 eV in 3 of 32. In tests, mostly of metals' grain boundaries, a new search in a cell of about twice the area changed the easiest direction's value by 0.15 eV on average (8% of the mean value), and by over 0.1 eV in 7 of 12, and the other direction's by 0.13 eV on average (6% of the mean value), and by over 0.1 eV in 3 of 11. One ordered boundary or interface at 0 K isn't a real one, which is more disordered and has many routes.", "lab_check": "Too few measurements could be compared to pass or fail our migration barriers in conducting compounds. The mean error of r²SCAN was 1.56 eV for 3 loosely measured activation energies of guests in films of TiN (205% of their size, with all of ours too high). Such measurements disagree widely, and a film may have open gaps between its grains.", "clean_boundary": {"method": "r²SCAN", "crystal": "MnP type", "disorientation_deg": 83.43, "energy_J_m2": 0.748, "excess_volume_A": 0.21, "work_of_separation_J_m2": 3.09, "roomiest_hole_radius_A": 2.15, "roomiest_hole_radius_in_the_bulk_A": 1.93, "repeat_in_coincidence_cells": 1, "found_by": "A search of 1,863 trials on interatomic potentials, ranked by the learned PET-MAD, varied the grains' slide, the boundary's number of atoms and its repeat, at the crystal's composition. r²SCAN relaxed the lowest candidates, and this is the lowest of those that ended soundly, or the simplest that ties with it.", "parted_faces": "That work of separation is to the faces that its cut leaves. "}, "in_the_perfect_crystal": [{"defect": "H as an interstitial", "searched": {"PET-MAD": {"starts": 49, "forms": 7, "paths": 80}, "r²SCAN": {"forms": 1, "paths": 1, "further_tops_looked_at": 3}}, "forms": [{"form": "A", "H": {"neighbours_A": {"Ni": [1.67, 1.74, 1.74], "Si": [1.89, 2.0]}, "next_atom_beyond_those_A": 2.55, "Voronoi_volume_A3": 7.3, "Bader_charge_e": -0.3}, "over_the_lowest_form_eV": {"r²SCAN": 0.0}}], "main_hops": [{"hop": 1, "between_forms": ["A", "A"], "atoms_that_move_A": [["H", 2.07]], "H_at_the_top": {"neighbours_A": {"Ni": [1.53, 1.53]}, "next_atom_beyond_those_A": 1.83, "Voronoi_volume_A3": 8.0, "Bader_charge_e": -0.36}, "top_over_its_two_ends_eV": {"r²SCAN": [0.27, 0.27]}, "top_over_the_lowest_form_eV": {"r²SCAN": 0.27}}], "lowest_route_in_any_direction": {"hops_in_a_repeat": 2, "repeat_A": 3.34, "highest_hop": 1, "migration_barrier_eV": {"r²SCAN": 0.27, "PBEsol": 0.33, "RPBE": 0.26}}}], "at_the_boundary": [{"defect": "H as an interstitial", "searched": {"PET-MAD": {"starts": 125, "forms": 50, "paths": 577}, "r²SCAN": {"forms": 4, "paths": 3, "further_tops_looked_at": 7}}, "forms": [{"form": "A", "H": {"height_A": 0.0, "neighbours_A": {"Ni": [1.65, 1.65, 1.75]}, "next_atom_beyond_those_A": 2.59, "Voronoi_volume_A3": 9.3}, "over_the_lowest_form_eV": {"r²SCAN": 0.0}}, {"form": "B", "H": {"height_A": 0.0, "neighbours_A": {"Ni": [1.6, 1.61], "Si": [2.02, 2.03]}, "next_atom_beyond_those_A": 2.59, "Voronoi_volume_A3": 9.1}, "over_the_lowest_form_eV": {"r²SCAN": 0.2}}, {"form": "C", "H": {"height_A": 0.0, "neighbours_A": {"Ni": [1.62, 1.62, 1.67]}, "next_atom_beyond_those_A": 2.26, "Voronoi_volume_A3": 7.6}, "over_the_lowest_form_eV": {"r²SCAN": 0.3}}, {"form": "D", "H": {"height_A": 1.26, "neighbours_A": {"Ni": [1.6, 1.61], "Si": [1.88, 2.02]}, "next_atom_beyond_those_A": 2.58, "Voronoi_volume_A3": 8.6}, "over_the_lowest_form_eV": {"r²SCAN": 0.61}}], "main_hops": [{"hop": 1, "between_forms": ["B", "C"], "atoms_that_move_A": [["H", 1.84]], "H_at_the_top": {"height_A": 0.0, "neighbours_A": {"Ni": [1.57, 1.57]}, "next_atom_beyond_those_A": 2.12, "Voronoi_volume_A3": 8.1}, "top_over_its_two_ends_eV": {"r²SCAN": [0.24, 0.13]}, "top_over_the_lowest_form_eV": {"r²SCAN": 0.44}}, {"hop": 2, "between_forms": ["C", "D"], "atoms_that_move_A": [["H", 2.6]], "H_at_the_top": {"height_A": 1.49, "neighbours_A": {"Ni": [1.55, 2.09, 2.11], "Si": [1.74, 1.93]}, "next_atom_beyond_those_A": 2.64, "Voronoi_volume_A3": 7.8}, "top_over_its_two_ends_eV": {"r²SCAN": [0.59, 0.29]}, "top_over_the_lowest_form_eV": {"r²SCAN": 0.9}}, {"hop": 3, "between_forms": ["A", "D"], "atoms_that_move_A": [["H", 3.67]], "H_at_the_top": {"height_A": 0.95, "neighbours_A": {"Ni": [1.55], "Si": [1.81, 1.91]}, "next_atom_beyond_those_A": 2.12, "Voronoi_volume_A3": 8.4}, "top_over_its_two_ends_eV": {"r²SCAN": [0.95, 0.35]}, "top_over_the_lowest_form_eV": {"r²SCAN": 0.95}}], "lowest_route_along_[1-10]": {"hops_in_a_repeat": 4, "repeat_A": {"[1-10]": 4.28, "normal to [1-10]": 6.23}, "highest_hop": 3, "migration_barrier_eV": {"r²SCAN": 0.95, "PBEsol": 0.9, "RPBE": 0.82}}, "lowest_route_along_the_normal_to_[1-10]": {"hops_in_a_repeat": 4, "repeat_A": {"[1-10]": 4.28, "normal to [1-10]": 6.23}, "highest_hop": 3, "migration_barrier_eV": {"r²SCAN": 0.95, "PBEsol": 0.9, "RPBE": 0.82}}}], "result": {"in the perfect crystal": {"migration_barrier_eV": {"r²SCAN": 0.27, "PBEsol": 0.33, "RPBE": 0.26}}, "along [1-10]": {"migration_barrier_eV": {"r²SCAN": 0.95, "PBEsol": 0.9, "RPBE": 0.82}}, "along the normal to [1-10]": {"migration_barrier_eV": {"r²SCAN": 0.95, "PBEsol": 0.9, "RPBE": 0.82}}, "segregation_energy_eV_negative_if_bound": {"r²SCAN": -0.81, "PBEsol": -0.78, "RPBE": -0.71}, "easiest_top_over_the_lowest_state_in_the_perfect_crystal_eV": {"r²SCAN": 0.14, "PBEsol": 0.12, "RPBE": 0.11}, "easiest_direction_less_the_perfect_crystal_eV": {"r²SCAN": 0.68, "PBEsol": 0.57, "RPBE": 0.56}, "agreement": "The methods agree on the sign. In r²SCAN, PBEsol and RPBE the migration barrier is higher along the boundary. They span 0.12 eV, or 18% of the largest.", "with_the_segregation_energy_counted": {"about": "That difference plus the segregation energy is the change in the activation energy of the flux that this defect carries, while it's dilute and in equilibrium with the perfect crystal. A strongly bound one soon fills its sites, and then gains less. Another defect may carry more.", "easiest_direction_less_the_perfect_crystal_eV": {"r²SCAN": -0.13, "PBEsol": -0.21, "RPBE": -0.15}, "agreement": "The methods agree on the sign. In r²SCAN, PBEsol and RPBE that flux has a lower activation energy along the boundary. They span 0.08 eV, or 38% of the largest."}, "log10_rates": {"about": "The common logarithm of (kT/h) exp(−E/kT), per second, with that migration barrier as E. The prefactor is assumed, and entropies and correlation are left out, so it may be off by a few powers of ten. It's for a defect that is already there.", "at_100_C": {"easiest direction": {"r²SCAN": 0.1, "PBEsol": 0.7, "RPBE": 1.8, "spread": 1.7}, "perfect crystal": {"r²SCAN": 9.2, "PBEsol": 8.4, "RPBE": 9.4, "spread": 1.0}}, "at_400_C": {"easiest direction": {"r²SCAN": 6.0, "PBEsol": 6.4, "RPBE": 7.0, "spread": 1.0}, "perfect crystal": {"r²SCAN": 11.1, "PBEsol": 10.7, "RPBE": 11.2, "spread": 0.5}}}}, "structures": {"of": "H as an interstitial, at the boundary, relaxed in r²SCAN", "cell_A": [[10.3848, 6.2326, 0.0], [-7.9396, 6.2326, 0.0], [0.0, 0.0, 25.4229]], "boundary_at_z_A": 12.71, "symbols": "Ni Ni Si Si Ni Si Ni Si Si Ni Si Si Ni Si Ni Ni Si Si Ni Si Ni Si Si Ni Si Si Ni Si Ni Ni Si Si Ni Si Ni Si Si Ni Si Si Ni Si Ni Ni Si Ni Si Si Ni Si Ni Ni Si Ni Si Si Ni Si Ni Ni Si Ni Si Si Ni Si Ni Ni Si Ni Si Si Ni Si Ni Ni Si Si Ni Si Ni Si Ni Ni Si Ni Si Si Ni Si Ni Ni Si Ni Si Si Ni Si Ni Ni Si Ni Si Si Ni Si Ni Ni Ni Ni Si Ni Si Si Ni Si Ni Ni Si Ni Si Si Ni Si Ni Ni Si Ni Si Si Ni Si Ni Ni Si Ni Si Si Ni Si Ni Ni Si Si Ni Si Ni Si Ni Ni Si Ni Si Si Ni Si Ni Ni Si Ni Si Si Ni Si Ni Ni Si Ni Si Si Ni Si Ni Ni Ni Ni Si Ni Si Si Ni Si Ni Ni Si Ni Si Si Ni Si Ni Ni Si Ni Si Si Ni Si Ni Ni Si Ni Si Si Ni Si Ni Ni Si Si Ni Si Ni Si Ni Ni Si Ni Si Si Ni Si Ni Ni Si Ni Si Si Ni Si Ni Ni Si Ni Si Si Ni Si Ni Ni H", "lowest_form_A": [[-0.79, 5.01, 0.0], [0.1, 1.31, 0.0], [3.91, 1.01, 1.13], [-0.04, 3.24, 1.3], [2.18, 2.55, 1.3], [3.63, 4.26, 1.33], [1.4, 5.04, 1.55], [1.5, 0.35, 1.65], [1.5, 0.35, 23.77], [1.4, 5.04, 23.87], [3.63, 4.26, 24.09], [-0.04, 3.24, 24.12], [2.18, 2.55, 24.12], [3.91, 1.01, 24.29], [-2.62, 11.25, 0.0], [-1.73, 7.55, 0.0], [2.08, 7.24, 1.13], [-1.87, 9.48, 1.3], [0.35, 8.78, 1.3], [1.79, 10.5, 1.33], [-0.43, 11.27, 1.55], [-0.33, 6.58, 1.65], [-0.33, 6.58, 23.77], [-0.43, 11.27, 23.87], [1.79, 10.5, 24.09], [-1.87, 9.48, 24.12], [0.35, 8.78, 24.12], [2.08, 7.24, 24.29], [3.48, 11.25, 0.0], [4.38, 7.55, 0.0], [8.19, 7.24, 1.13], [4.24, 9.48, 1.3], [6.46, 8.78, 1.3], [7.9, 10.5, 1.33], [5.68, 11.27, 1.55], [5.78, 6.58, 1.65], [5.78, 6.58, 23.77], [5.68, 11.27, 23.87], [7.9, 10.5, 24.09], [4.24, 9.48, 24.12], [6.46, 8.78, 24.12], [8.19, 7.24, 24.29], [5.38, 0.02, 2.48], [4.41, 2.53, 2.76], [2.14, 2.18, 3.5], [0.43, 3.7, 3.67], [1.82, 5.48, 3.81], [4.28, 4.5, 3.88], [1.42, 0.01, 4.0], [-0.3, 1.54, 4.25], [3.55, 1.25, 4.98], [2.57, 3.74, 5.24], [0.31, 3.44, 5.95], [-1.4, 4.96, 6.17], [1.82, 0.5, 6.3], [2.45, 5.73, 6.39], [5.68, 1.26, 6.53], [3.97, 2.8, 6.74], [1.71, 2.49, 7.46], [0.73, 4.98, 7.72], [4.58, 4.69, 8.45], [2.86, 6.22, 8.7], [-0.0, 1.73, 8.82], [2.45, 0.75, 8.86], [3.86, 2.53, 9.02], [2.14, 4.05, 9.2], [-0.13, 3.7, 9.95], [-1.09, 6.21, 10.2], [2.77, 5.89, 11.05], [2.92, 1.18, 11.1], [0.66, 1.97, 11.38], [4.31, 3.04, 11.36], [2.09, 3.69, 11.41], [0.36, 5.22, 11.58], [4.99, 1.24, 12.71], [4.16, 4.92, 12.71], [0.36, 5.22, 13.84], [4.31, 3.04, 14.06], [2.09, 3.69, 14.02], [0.66, 1.97, 14.04], [2.92, 1.18, 14.32], [2.77, 5.89, 14.37], [-1.09, 6.21, 15.22], [-0.13, 3.7, 15.47], [2.14, 4.05, 16.22], [3.86, 2.53, 16.4], [2.45, 0.75, 16.57], [-0.0, 1.73, 16.6], [2.86, 6.22, 16.72], [4.58, 4.69, 16.97], [0.73, 4.98, 17.71], [1.71, 2.49, 17.96], [3.97, 2.8, 18.68], [5.68, 1.26, 18.89], [2.45, 5.73, 19.03], [1.82, 0.5, 19.12], [-1.4, 4.96, 19.25], [0.31, 3.44, 19.47], [2.57, 3.74, 20.19], [3.55, 1.25, 20.44], [-0.3, 1.54, 21.18], [1.42, 0.01, 21.42], [4.28, 4.5, 21.54], [1.82, 5.48, 21.62], [0.43, 3.7, 21.76], [2.14, 2.18, 21.92], [4.41, 2.53, 22.67], [5.39, 0.01, 22.94], [3.55, 6.25, 2.48], [2.58, 8.76, 2.76], [0.31, 8.41, 3.5], [-1.4, 9.93, 3.67], [-0.01, 11.71, 3.81], [2.45, 10.73, 3.88], [-0.41, 6.24, 4.0], [-2.13, 7.77, 4.25], [1.72, 7.48, 4.99], [0.74, 9.97, 5.24], [-1.52, 9.67, 5.96], [-3.23, 11.2, 6.16], [-0.0, 6.73, 6.31], [0.62, 11.96, 6.39], [3.85, 7.5, 6.53], [2.14, 9.02, 6.75], [-0.12, 8.72, 7.47], [-1.1, 11.21, 7.72], [2.75, 10.93, 8.46], [1.03, 12.45, 8.71], [-1.83, 7.96, 8.82], [0.64, 6.98, 8.89], [2.03, 8.76, 9.04], [0.32, 10.29, 9.21], [-1.95, 9.94, 9.93], [-2.94, 12.45, 10.22], [0.95, 12.11, 11.06], [1.03, 7.42, 11.16], [-1.2, 8.19, 11.38], [2.48, 9.22, 11.41], [0.25, 9.9, 11.41], [-1.47, 11.45, 11.58], [3.24, 7.45, 12.71], [2.34, 11.14, 12.71], [-1.47, 11.45, 13.84], [2.48, 9.22, 14.01], [0.25, 9.9, 14.01], [-1.2, 8.19, 14.04], [1.03, 7.42, 14.26], [0.95, 12.11, 14.37], [-2.94, 12.45, 15.2], [-1.95, 9.94, 15.49], [0.32, 10.29, 16.21], [2.03, 8.76, 16.39], [0.64, 6.98, 16.53], [-1.83, 7.96, 16.61], [1.03, 12.45, 16.71], [2.75, 10.93, 16.96], [-1.1, 11.21, 17.7], [-0.12, 8.72, 17.96], [2.14, 9.02, 18.67], [3.85, 7.5, 18.89], [0.62, 11.96, 19.03], [-0.0, 6.73, 19.11], [-3.23, 11.2, 19.26], [-1.52, 9.67, 19.47], [0.74, 9.97, 20.18], [1.72, 7.48, 20.43], [-2.13, 7.77, 21.18], [-0.41, 6.24, 21.42], [2.45, 10.73, 21.54], [-0.01, 11.71, 21.61], [-1.4, 9.93, 21.76], [0.31, 8.41, 21.92], [2.58, 8.76, 22.67], [3.56, 6.25, 22.94], [9.66, 6.25, 2.48], [8.69, 8.76, 2.76], [6.42, 8.41, 3.5], [4.7, 9.93, 3.67], [6.1, 11.71, 3.8], [8.56, 10.73, 3.89], [5.7, 6.24, 4.0], [3.97, 7.77, 4.24], [7.83, 7.48, 4.99], [6.84, 9.97, 5.24], [4.58, 9.66, 5.95], [2.88, 11.19, 6.17], [6.11, 6.73, 6.31], [6.73, 11.96, 6.39], [9.96, 7.5, 6.53], [8.25, 9.03, 6.75], [5.99, 8.72, 7.46], [5.01, 11.21, 7.71], [8.86, 10.92, 8.46], [7.14, 12.45, 8.7], [4.28, 7.96, 8.82], [6.74, 6.98, 8.9], [8.13, 8.76, 9.04], [6.42, 10.28, 9.2], [4.14, 9.93, 9.95], [3.18, 12.45, 10.22], [7.09, 12.09, 11.02], [7.15, 7.42, 11.16], [4.93, 8.2, 11.38], [8.59, 9.21, 11.41], [6.37, 9.91, 11.41], [4.63, 11.44, 11.57], [9.36, 7.44, 12.71], [8.44, 11.16, 12.71], [4.63, 11.44, 13.85], [8.59, 9.21, 14.01], [6.37, 9.91, 14.02], [4.93, 8.19, 14.04], [7.15, 7.42, 14.26], [7.09, 12.08, 14.4], [3.18, 12.45, 15.2], [4.14, 9.93, 15.47], [6.42, 10.28, 16.22], [8.13, 8.76, 16.39], [6.74, 6.98, 16.52], [4.28, 7.96, 16.6], [7.14, 12.45, 16.72], [8.86, 10.92, 16.97], [5.01, 11.21, 17.72], [5.99, 8.72, 17.96], [8.25, 9.03, 18.67], [9.96, 7.5, 18.89], [6.73, 11.96, 19.04], [6.11, 6.73, 19.11], [2.88, 11.2, 19.25], [4.58, 9.66, 19.47], [6.84, 9.97, 20.18], [7.83, 7.48, 20.43], [3.97, 7.77, 21.18], [5.7, 6.24, 21.42], [8.56, 10.73, 21.54], [6.1, 11.71, 21.62], [4.7, 9.93, 21.76], [6.42, 8.41, 21.92], [8.69, 8.76, 22.67], [9.66, 6.25, 22.94], [3.25, 1.04, 12.71]], "top_of_the_easiest_route_A": [[-0.79, 5.01, 0.0], [0.1, 1.31, 0.0], [3.91, 1.01, 1.13], [-0.04, 3.24, 1.3], [2.18, 2.55, 1.3], [3.63, 4.26, 1.33], [1.4, 5.04, 1.55], [1.5, 0.35, 1.65], [1.5, 0.35, 23.77], [1.4, 5.04, 23.87], [3.63, 4.26, 24.09], [-0.04, 3.24, 24.12], [2.18, 2.55, 24.12], [3.91, 1.01, 24.29], [-2.62, 11.25, 0.0], [-1.73, 7.55, 0.0], [2.08, 7.24, 1.13], [-1.87, 9.48, 1.3], [0.35, 8.78, 1.3], [1.79, 10.5, 1.33], [-0.43, 11.27, 1.55], [-0.33, 6.58, 1.65], [-0.33, 6.58, 23.77], [-0.43, 11.27, 23.87], [1.79, 10.5, 24.09], [-1.87, 9.48, 24.12], [0.35, 8.78, 24.12], [2.08, 7.24, 24.29], [3.48, 11.25, 0.0], [4.38, 7.55, 0.0], [8.19, 7.24, 1.13], [4.24, 9.48, 1.3], [6.46, 8.78, 1.3], [7.9, 10.5, 1.33], [5.68, 11.27, 1.55], [5.78, 6.58, 1.65], [5.78, 6.58, 23.77], [5.68, 11.27, 23.87], [7.9, 10.5, 24.09], [4.24, 9.48, 24.12], [6.46, 8.78, 24.12], [8.19, 7.24, 24.29], [5.39, 0.02, 2.48], [4.41, 2.53, 2.76], [2.14, 2.18, 3.5], [0.43, 3.7, 3.67], [1.82, 5.48, 3.81], [4.28, 4.5, 3.88], [1.42, 0.01, 4.0], [-0.3, 1.54, 4.25], [3.55, 1.25, 4.99], [2.57, 3.74, 5.24], [0.31, 3.43, 5.96], [-1.4, 4.96, 6.17], [1.83, 0.5, 6.32], [2.46, 5.73, 6.39], [5.68, 1.26, 6.54], [3.97, 2.79, 6.75], [1.72, 2.49, 7.47], [0.73, 4.99, 7.72], [4.58, 4.69, 8.46], [2.86, 6.22, 8.7], [0.0, 1.74, 8.82], [2.46, 0.75, 8.9], [3.85, 2.53, 9.04], [2.15, 4.06, 9.2], [-0.14, 3.72, 9.94], [-1.1, 6.21, 10.22], [2.78, 5.89, 11.05], [2.87, 1.18, 11.18], [0.61, 2.06, 11.38], [4.32, 2.98, 11.41], [2.12, 3.69, 11.41], [0.37, 5.23, 11.58], [5.07, 1.21, 12.72], [4.17, 4.91, 12.71], [0.36, 5.22, 13.84], [4.31, 2.98, 14.01], [2.09, 3.68, 14.01], [0.64, 1.97, 14.06], [2.87, 1.19, 14.26], [2.77, 5.88, 14.37], [-1.11, 6.22, 15.2], [-0.14, 3.7, 15.47], [2.14, 4.05, 16.22], [3.85, 2.53, 16.38], [2.45, 0.75, 16.52], [-0.01, 1.73, 16.6], [2.85, 6.22, 16.72], [4.58, 4.69, 16.96], [0.73, 4.98, 17.7], [1.71, 2.49, 17.95], [3.97, 2.79, 18.67], [5.67, 1.26, 18.89], [2.45, 5.73, 19.03], [1.82, 0.5, 19.11], [-1.4, 4.96, 19.25], [0.3, 3.43, 19.47], [2.56, 3.74, 20.18], [3.55, 1.25, 20.43], [-0.31, 1.54, 21.18], [1.42, 0.01, 21.42], [4.28, 4.5, 21.54], [1.82, 5.48, 21.61], [0.42, 3.7, 21.75], [2.14, 2.18, 21.92], [4.41, 2.53, 22.67], [5.38, 0.01, 22.94], [3.55, 6.25, 2.48], [2.58, 8.76, 2.76], [0.31, 8.41, 3.5], [-1.4, 9.93, 3.67], [-0.01, 11.71, 3.81], [2.45, 10.73, 3.89], [-0.41, 6.24, 4.0], [-2.13, 7.77, 4.25], [1.72, 7.48, 4.99], [0.74, 9.97, 5.24], [-1.52, 9.66, 5.96], [-3.23, 11.19, 6.17], [-0.0, 6.73, 6.31], [0.62, 11.96, 6.4], [3.85, 7.5, 6.53], [2.14, 9.03, 6.75], [-0.12, 8.72, 7.47], [-1.1, 11.21, 7.72], [2.76, 10.93, 8.47], [1.04, 12.46, 8.72], [-1.83, 7.96, 8.82], [0.63, 6.98, 8.9], [2.03, 8.77, 9.04], [0.32, 10.29, 9.21], [-1.96, 9.93, 9.95], [-2.94, 12.44, 10.21], [0.92, 12.1, 11.06], [1.04, 7.42, 11.16], [-1.18, 8.19, 11.38], [2.48, 9.22, 11.41], [0.26, 9.91, 11.42], [-1.49, 11.44, 11.58], [3.24, 7.45, 12.71], [2.32, 11.15, 12.74], [-1.47, 11.45, 13.85], [2.47, 9.21, 14.02], [0.26, 9.91, 14.02], [-1.18, 8.2, 14.05], [1.04, 7.42, 14.27], [0.93, 12.12, 14.37], [-2.94, 12.44, 15.2], [-1.97, 9.93, 15.47], [0.3, 10.28, 16.22], [2.02, 8.76, 16.39], [0.62, 6.98, 16.52], [-1.84, 7.96, 16.6], [1.02, 12.45, 16.72], [2.75, 10.92, 16.96], [-1.11, 11.22, 17.7], [-0.12, 8.72, 17.96], [2.14, 9.03, 18.67], [3.84, 7.5, 18.89], [0.62, 11.96, 19.03], [-0.01, 6.73, 19.11], [-3.24, 11.2, 19.25], [-1.53, 9.67, 19.47], [0.73, 9.97, 20.18], [1.71, 7.48, 20.43], [-2.14, 7.77, 21.18], [-0.42, 6.24, 21.42], [2.45, 10.73, 21.54], [-0.02, 11.71, 21.62], [-1.41, 9.93, 21.75], [0.3, 8.41, 21.92], [2.58, 8.76, 22.67], [3.55, 6.25, 22.94], [9.66, 6.25, 2.49], [8.69, 8.76, 2.76], [6.42, 8.41, 3.5], [4.7, 9.93, 3.67], [6.1, 11.71, 3.81], [8.56, 10.73, 3.88], [5.7, 6.24, 4.0], [3.98, 7.77, 4.25], [7.83, 7.48, 4.99], [6.85, 9.97, 5.24], [4.59, 9.67, 5.95], [2.88, 11.2, 6.18], [6.1, 6.72, 6.31], [6.73, 11.96, 6.39], [9.96, 7.5, 6.54], [8.25, 9.03, 6.75], [5.99, 8.72, 7.46], [5.01, 11.21, 7.71], [8.86, 10.93, 8.45], [7.14, 12.45, 8.7], [4.28, 7.96, 8.82], [6.74, 6.98, 8.89], [8.13, 8.77, 9.03], [6.42, 10.28, 9.19], [4.14, 9.93, 9.95], [3.18, 12.46, 10.27], [7.06, 12.11, 11.05], [7.15, 7.41, 11.16], [4.93, 8.18, 11.38], [8.59, 9.21, 11.41], [6.4, 9.87, 11.38], [4.71, 11.36, 11.59], [9.33, 7.46, 12.72], [8.45, 11.14, 12.71], [4.65, 11.46, 13.86], [8.58, 9.22, 14.02], [6.37, 9.91, 14.01], [4.92, 8.19, 14.05], [7.14, 7.42, 14.27], [7.06, 12.11, 14.37], [3.16, 12.45, 15.19], [4.14, 9.93, 15.47], [6.41, 10.28, 16.21], [8.13, 8.76, 16.39], [6.73, 6.98, 16.52], [4.27, 7.96, 16.6], [7.13, 12.45, 16.71], [8.85, 10.93, 16.96], [5.0, 11.22, 17.7], [5.98, 8.72, 17.96], [8.24, 9.03, 18.67], [9.95, 7.5, 18.89], [6.73, 11.96, 19.03], [6.1, 6.73, 19.11], [2.87, 11.2, 19.25], [4.58, 9.67, 19.47], [6.84, 9.97, 20.18], [7.82, 7.48, 20.43], [3.97, 7.77, 21.18], [5.69, 6.24, 21.42], [8.56, 10.73, 21.54], [6.09, 11.71, 21.61], [4.7, 9.93, 21.75], [6.41, 8.41, 21.92], [8.69, 8.76, 22.67], [9.66, 6.25, 22.94], [1.06, 0.24, 11.76]]}, "run_times": ["search for forms and paths on the learned potential PET-MAD (241 atoms): 14,978 s on 16 vCPUs (AMD EPYC).", "r²SCAN relaxations of forms, paths and saddles in the DFT code, 6 runs (241 atoms): 15 to 127 s each on one H100.", "force constants on the learned potential PET-MAD, from which DFT's optimiser starts, 4 runs (241 atoms): 103 to 284 s each on 8 vCPUs (AMD EPYC, Intel Xeon).", "search for forms and paths on the learned potential PET-MAD, 7 runs (97 to 241 atoms): 3 to 1,299 s each on 8 vCPUs (AMD EPYC, Intel Xeon).", "r²SCAN single point, with a search for lower electronic states, in the DFT code, 8 runs (240 to 241 atoms): 60 to 71 s each on one H100.", "PBEsol stresses of the perfect crystal, for its lattice, in the DFT code (8 atoms): 54 s on 16 vCPUs (AMD EPYC).", "PBEsol single point, with a search for lower electronic states, in the DFT code, 4 runs (240 to 241 atoms): 39 to 58 s each on one H100.", "RPBE stresses of the perfect crystal, for its lattice, in the DFT code (8 atoms): 49 s on 16 vCPUs (AMD EPYC).", "RPBE single point, with a search for lower electronic states, in the DFT code, 4 runs (240 to 241 atoms): 38 to 40 s each on one H100.", "r²SCAN relaxations of forms, paths and saddles in the DFT code, 3 runs (97 atoms): 315 to 725 s each on 8 vCPUs (AMD EPYC, Intel Xeon).", "r²SCAN single point, with a search for lower electronic states, in the DFT code, 3 runs (96 to 97 atoms): 517 to 554 s each on 8 vCPUs (AMD EPYC).", "PBEsol single point, with a search for lower electronic states, in the DFT code, 3 runs (96 to 97 atoms): 187 to 748 s each on 8 vCPUs (AMD EPYC, Intel Xeon).", "RPBE single point, with a search for lower electronic states, in the DFT code, 3 runs (96 to 97 atoms): 316 to 719 s each on 8 vCPUs (AMD EPYC, AMD EPYC 9755, Intel Xeon)."]}